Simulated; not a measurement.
{"property": "wetting of a surface by a metal: the energies of its first pseudomorphic layers", "metal": "Ir", "substrate": "Ag(110)", "series": ["Whole layers on Ag(110), by the metal", "Whole layers of Ir, by the substrate"], "slab": "The slab was cut from the bulk crystal, and its lowest 3 atoms are held. Its cell has 11 atoms.", "method": "Plane-wave PAW DFT, with a dipole correction, a 17×12 k-mesh shifted off Γ and 0.15 eV of Gaussian smearing, from which the energies are extrapolated to none. r²SCAN+rVV10 (cutoff 570 eV) chose the structures. PBEsol (420 eV), rev-vdW-DF2 (420 eV) and RPBE (420 eV) relaxed those again wherever they give a value, with no wider search. Each of these has its own lattice constant. In the DFT code each final energy had a search for lower electronic states with collinear spins, which doesn't try every magnetic order. There is no spin–orbit, zero-point or thermal term, and no vibrations were calculated. The free atom is in each method's lowest state, which needn't be the real atom's.", "search": "Each layer has one atom in the face's smallest cell. It was relaxed from each deep hollow of the best stack so far. The stacks of two and three were also built whole on the clean slab, with each layer in either of its two deepest places, and relaxed. Each method then relaxed the best again from a shifted start with no symmetry, while the other places may be saddles. The buried layer began as the first, with its atom and the substrate's top one swapped. The face's smallest cell allows nothing with a longer period, such as a slightly denser or looser layer, a dislocation, a ripple, or an alloy or antiferromagnetic order within a layer, any of which could lie lower. The clean face is unreconstructed too, which favours wetting where the real one reconstructs.", "definitions": "A layer's energy is the best stack's with it less the best without it, for each atom, over the unstrained bulk metal. If the first is negative, a whole layer is lower than large islands on this bare surface, so the metal wets it in equilibrium. If it's positive, this pseudomorphic layer alone doesn't wet.", "known_errors": "This method missed our own mark against measurements. In r²SCAN+rVV10 the first layer's sign gave the observed growth in 29 of 35 pairs, and wrongly said 'wets' in 1 and 'does not wet' in 5, while guessing that metals alone are wetted gets 29. Most of the latter misses are cobalt's. Real growth needn't be in equilibrium, and no nitride or carbide was among those pairs. On twelve of their own faces, metals' layers, which should be zero, were within 0.04 eV of it (about 1% of their cohesive energies). The smallest cell can hold a layer that isn't stable. ", "doubts": ["Some of these results are doubtful; see the notes after them."], "layers'_energies_over_the_bulk_metal_eV": {"layer 1": {"r²SCAN+rVV10": 2.39, "PBEsol": 2.42, "rev-vdW-DF2": 2.34, "RPBE": 2.32}, "layer 2": {"r²SCAN+rVV10": -0.48, "PBEsol": -0.54, "rev-vdW-DF2": -0.47, "RPBE": -0.33}, "layer 3": {"r²SCAN+rVV10": 0.74, "PBEsol": 0.75, "rev-vdW-DF2": 0.68, "RPBE": 0.51}}, "agreement_on_the_sign": {"layer 1": "all 4 methods agree", "layer 2": "all 4 methods agree", "layer 3": "all 4 methods agree"}, "first_layer's_change_of_the_surface_energy_J_per_m2": {"r²SCAN+rVV10": 3.26, "PBEsol": 3.34, "rev-vdW-DF2": 3.15, "RPBE": 2.96}, "first_layer's_binding_against_free_atoms_eV": {"r²SCAN+rVV10": 5.19, "PBEsol": 5.96, "rev-vdW-DF2": 5.37, "RPBE": 4.21}, "first_layer_buried_under_the_substrate's_top_layer_over_lying_on_it_eV": {"r²SCAN+rVV10": -0.76, "PBEsol": -0.81, "rev-vdW-DF2": -0.75, "RPBE": -0.65}, "free_atom's_unpaired_electrons": {"r²SCAN+rVV10": 3.0, "PBEsol": 3.0, "rev-vdW-DF2": 3.0, "RPBE": 3.0}, "bulk_metal_cohesive_energy_eV": {"r²SCAN+rVV10": 7.58, "PBEsol": 8.38, "rev-vdW-DF2": 7.71, "RPBE": 6.53}, "in_r²SCAN+rVV10": {"surface_cell_ang": [[2.883, 0.0], [0.0, 4.077]], "bulk_metal": "fcc, with a = 3.834 Å", "principal_strains_of_the_layers_percent": {"against its own fcc (110)": [6.3, 6.3]}, "clean_slab": {"work_function_eV": 4.12}, "with 1 layer": {"neighbours_beneath_from_the_first_layer_up": ["1 Ag at 2.70 Å and 4 Ag at 2.71 Å, and straight above Ag at a depth of 2.70 Å"], "bader_charges_from_the_first_layer_up_e": [-0.2], "Hirshfeld_moments_from_the_first_layer_up_muB": [1.22], "top_layer's_d_band_centre_within_-10_to_8_eV_of_the_Fermi_level_eV": -1.42, "work_function_eV": 5.14, "atoms_ang": ["Ag 0.000 0.000 2.000", "Ag 1.441 2.038 3.441", "Ag 0.000 0.000 4.883", "Ag 1.441 2.038 6.329", "Ag 0.000 0.000 7.769", "Ag 1.441 2.038 9.217", "Ag 0.000 0.000 10.655", "Ag 1.441 2.038 12.105", "Ag 0.000 0.000 13.548", "Ag 1.441 2.038 14.939", "Ag 0.000 0.000 16.586", "Ir 1.441 2.038 17.639"]}, "with 2 layers": {"neighbours_beneath_from_the_first_layer_up": ["4 Ag at 3.11 Å and 1 Ag at 3.17 Å, and straight above Ag at a depth of 3.17 Å", "4 Ir at 2.62 Å and 1 Ag at 2.65 Å, and straight above Ag at a depth of 2.65 Å"], "top_layer's_other_places_over_this_one_eV": {"2 Ir at 2.35 Å": 0.77}, "bader_charges_from_the_first_layer_up_e": [-0.12, -0.06], "Hirshfeld_moments_from_the_first_layer_up_muB": [0.0, 0.0], "top_layer's_d_band_centre_within_-10_to_8_eV_of_the_Fermi_level_eV": -1.94, "work_function_eV": 5.58, "atoms_ang": ["Ag 0.000 0.000 2.000", "Ag 1.441 2.038 3.441", "Ag 0.000 0.000 4.883", "Ag 1.445 2.038 6.326", "Ag 0.006 0.000 7.773", "Ag 1.451 2.038 9.214", "Ag 0.012 0.000 10.662", "Ag 1.457 2.038 12.108", "Ag 0.018 0.000 13.536", "Ag 1.463 2.038 15.018", "Ag 0.023 0.000 16.328", "Ir 1.470 2.038 18.184", "Ir 2.913 4.077 18.978"]}, "with 3 layers": {"neighbours_beneath_from_the_first_layer_up": ["1 Ag at 2.79 Å and 4 Ag at 2.83 Å, and straight above Ag at a depth of 2.79 Å", "2 Ir at 2.59 Å", "4 Ir at 2.56 Å and 2 Ir at 2.60 Å"], "best_stack_grown_layer_by_layer_over_this_one_eV": 0.41, "bader_charges_from_the_first_layer_up_e": [-0.12, -0.01, -0.04], "Hirshfeld_moments_from_the_first_layer_up_muB": [0.0, 0.0, 0.0], "top_layer's_d_band_centre_within_-10_to_8_eV_of_the_Fermi_level_eV": -2.5, "work_function_eV": 5.36, "atoms_ang": ["Ag 0.000 0.000 2.000", "Ag 1.441 2.038 3.441", "Ag 0.000 0.000 4.883", "Ag 1.441 2.038 6.327", "Ag -0.001 0.000 7.766", "Ag 1.440 2.038 9.209", "Ag -0.002 0.000 10.648", "Ag 1.440 2.038 12.094", "Ag -0.002 0.000 13.530", "Ag 1.439 2.038 14.962", "Ag -0.002 0.000 16.428", "Ir 1.440 2.038 17.752", "Ir 1.440 4.077 19.347", "Ir 2.881 6.116 19.921"]}, "with the buried layer": {"top_atoms_ang": ["Ag 0.000 0.000 13.548", "Ag 1.441 2.038 14.959", "Ir 0.000 0.000 16.387", "Ag 1.441 2.038 17.682"]}}, "notes_on_the_results": {"doubts": ["In r²SCAN+rVV10's stack of 3, the upper two layers differ in height by only 0.57 Å, and so are really one denser, buckled layer. The misfit strain of the open face doesn't describe it, and an energy that uses this stack includes that change of structure.", "With the stack of 2, a layer moved from r²SCAN+rVV10's structure by 1.0 Å in RPBE, so that energy is of another structure, which also affects any that is counted from it."]}, "run_times": ["r²SCAN+rVV10 relaxation of a bulk metal in the DFT code, 2 runs (1 atoms): 8 to 12 s each on 8 vCPUs (AMD EPYC).", "r²SCAN+rVV10 relaxation of a clean slab (11 atoms): 136 s on 16 vCPUs (AMD EPYC).", "r²SCAN+rVV10 relaxation of whole layers, with the search for lower states, in the DFT code, 20 runs (12 to 14 atoms): 310 to 3,900 s each on 8 vCPUs (AMD EPYC, Intel Xeon).", "r²SCAN+rVV10 relaxation of whole layers from a shifted start, with no symmetry, in the DFT code, 7 runs (12 to 14 atoms): 96 to 1,018 s each on 8 vCPUs (AMD EPYC, AMD EPYC 9755, Intel Xeon).", "PBEsol relaxation of a bulk metal in the DFT code, 2 runs (1 atoms): 8 s each on 8 vCPUs (AMD EPYC).", "PBEsol relaxation of a clean slab (11 atoms): 12 s on 16 vCPUs (AMD EPYC).", "PBEsol relaxation of whole layers, with the search for lower states, in the DFT code, 5 runs (12 to 14 atoms): 104 to 218 s each on 8 vCPUs (AMD EPYC, Intel Xeon).", "PBEsol relaxation of whole layers from a shifted start, with no symmetry, in the DFT code, 5 runs (12 to 14 atoms): 60 to 110 s each on 8 vCPUs (AMD EPYC).", "rev-vdW-DF2 relaxation of a bulk metal in the DFT code, 2 runs (1 atoms): 6 to 7 s each on 8 vCPUs (AMD EPYC).", "rev-vdW-DF2 relaxation of a clean slab (11 atoms): 14 s on 16 vCPUs (AMD EPYC).", "rev-vdW-DF2 relaxation of whole layers, with the search for lower states, in the DFT code, 5 runs (12 to 14 atoms): 98 to 388 s each on 8 vCPUs (AMD EPYC, Intel Xeon).", "rev-vdW-DF2 relaxation of whole layers from a shifted start, with no symmetry, in the DFT code, 5 runs (12 to 14 atoms): 49 to 351 s each on 8 vCPUs (AMD EPYC, Intel Xeon).", "RPBE relaxation of a bulk metal in the DFT code, 2 runs (1 atoms): 8 to 9 s each on 8 vCPUs (AMD EPYC).", "RPBE relaxation of a clean slab (11 atoms): 14 s on 16 vCPUs (AMD EPYC).", "RPBE relaxation of whole layers, with the search for lower states, in the DFT code, 5 runs (12 to 14 atoms): 85 to 197 s each on 8 vCPUs (AMD EPYC).", "RPBE relaxation of whole layers from a shifted start, with no symmetry, in the DFT code, 5 runs (12 to 14 atoms): 84 to 166 s each on 8 vCPUs (AMD EPYC, Intel Xeon).", "r²SCAN+rVV10 single point of a clean slab, with the search for lower states, in the DFT code (11 atoms): 105 s on 16 vCPUs (AMD EPYC).", "r²SCAN+rVV10 states of a free atom in the DFT code (1 atoms): 242 s on 8 vCPUs (AMD EPYC).", "PBEsol single point of a clean slab, with the search for lower states, in the DFT code (11 atoms): 49 s on 16 vCPUs (AMD EPYC).", "PBEsol states of a free atom in the DFT code (1 atoms): 30 s on 8 vCPUs (AMD EPYC).", "rev-vdW-DF2 single point of a clean slab, with the search for lower states, in the DFT code (11 atoms): 51 s on 16 vCPUs (AMD EPYC).", "rev-vdW-DF2 states of a free atom in the DFT code (1 atoms): 164 s on 8 vCPUs (AMD EPYC).", "RPBE single point of a clean slab, with the search for lower states, in the DFT code (11 atoms): 44 s on 16 vCPUs (AMD EPYC).", "RPBE states of a free atom in the DFT code (1 atoms): 49 s on 8 vCPUs (AMD EPYC)."]}